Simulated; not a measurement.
{"formula": "Tl2InAt3", "space_group": "Immm", "property": "orbital make-up of the electronic states", "method": {"name": "r²SCAN+rVV10, with Löwdin's projections of the states", "program": "our DFT code", "known_error": "In our tests on 61 crystals, our DFT code and VASP agreed within 0.05 eV on a centre and 1 point on a share nine times in ten, but another choice of orbitals often changes a share by 10 to 60% of itself, and typically moves a centre by 0.1 eV, or by 0.3 for an early metal's d and 0.7 for a metal's p."}, "notes": ["Our DFT code projects the states on free atoms' orbitals, made orthogonal by Löwdin's method, and our own script averages over energy, so counts and shares are approximate.", "A shell's centre is the mean energy of the middle 80% of its filled states, over all its element's atoms, and its marks are the means around their 10% and 90% points. Its count includes its share of the bonds, so a formally empty shell has one too.", "Energies are from the valence-band top, and states are counted down to −17 eV. A shell may have gaps between its marks, so its centre is a mean and needn't be a level. Weight in a distant band can pull a mark far out, and the centre too.", "The shares of the highest filled and the lowest empty state are means over any states that are degenerate with them. Those within 0.3 eV can differ, since a flatter band nearby can outweigh that state.", "The rest of the states lies in shells that aren't named, such as most elements' outer s, or in no orbital, as between the atoms.", "These states are calculated without spin–orbit coupling, which would split At 6p, In 5p and Tl 6p, and could mix or swap the make-up of the band edges.", "The remaining notes are on the crystal's structure and ground state.", "Nearly all the compounds of At from which the hull is built are copies of like elements' compounds, so a missing competing phase is likelier than usual.", "Spin–orbit coupling, left out unless a result names it, is strong in At. In our r²SCAN tests it raised four astatides' formation energies by 0.2 eV per At atom, lowered KAtF₄'s by as much, and narrowed the astatides' gaps by up to 0.9 eV.", "The ground state's two gaps alone don't show whether spin–orbit coupling has inverted the bands.", "The gap in r²SCAN+rVV10 is typically 20 to 30% too narrow, by our tests.", "With spin–orbit coupling a gap in r²SCAN+rVV10 is usually too narrow, unless the bands are inverted, so it needn't be nearer the real one than the gap without."], "values": {"filled_shells": {"Tl 6s": {"electrons_per_atom": 2.0, "centre_eV": -5.02, "lower_mark_eV": -5.9, "upper_mark_eV": -1.2}, "Tl 6p": {"electrons_per_atom": 1.0, "centre_eV": -3.51, "lower_mark_eV": -13.3, "upper_mark_eV": -1.4}, "In 5s": {"electrons_per_atom": 1.9, "centre_eV": -3.33, "lower_mark_eV": -4.9, "upper_mark_eV": -0.4}, "In 5p": {"electrons_per_atom": 1.0, "centre_eV": -3.37, "lower_mark_eV": -12.7, "upper_mark_eV": -1.4}, "At 6p": {"electrons_per_atom": 5.1, "centre_eV": -2.21, "lower_mark_eV": -4.3, "upper_mark_eV": -1.0}}, "shares_within_0.3_eV_of_the_valence_band_top_percent": {"At 6p": 54, "In 5s": 34, "Tl 6s": 5, "Tl 6p": 5, "In 5p": 1, "the rest": 1}, "shares_within_0.3_eV_of_the_conduction_band_bottom_percent": {"Tl 6p": 54, "In 5p": 28, "At 6p": 3, "Tl 6s": 1, "the rest": 14}, "shares_of_the_highest_filled_state_percent": {"At 6p": 57, "In 5s": 31, "Tl 6s": 10, "Tl 6p": 1, "the rest": 1}, "shares_of_the_lowest_empty_state_percent": {"Tl 6p": 56, "In 5p": 29, "the rest": 15}}, "structure": {"cell": {"a": 4.974, "b": 7.031, "c": 14.908}, "sites": [["Tl", "4i", 0, 0, 0.3323], ["In", "2a", 0, 0, 0], ["At", "2d", 0.5, 0, 0.5], ["At", "4j", 0.5, 0, 0.1646]], "relaxed_in": "r²SCAN+rVV10", "starting_structure": "a guess, made by putting other elements into another crystal's structure, with its cell estimated from like compounds, by learned potentials and a fit to DFT's volumes"}, "ground_state": {"method": "r²SCAN+rVV10", "program": "our DFT code", "energy_above_hull_meV_per_atom": 29, "magnetic_order": "none"}, "run_times": {"this_property": ["Our DFT code, r²SCAN+rVV10 single point with density of states (6 atoms, 6×6×6 k-mesh, 12×12×12 k-mesh for the density of states): 50 s on 16 vCPUs (Intel Xeon)."]}}